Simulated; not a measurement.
{"material": "C2/m NbTe₂(20-1) on P-3m1 SnS₂(0001)", "family": "metals on semiconductors and insulators", "design": {"substrate": "SnS2", "film": "NbTe2", "fit": 1}, "method": "One abrupt interface between two stoichiometric slabs in vacuum, at 0 K, with the film strained to the substrate. Indices are on the axes of each space group's standard setting. Each crystal was relaxed beforehand in r²SCAN+rVV10 in VASP. The learned potential PET-MAD ranked its faces and endings, and with D3 chose the arrangement, and but for magnetic metals and some other magnets set the film's thinning and inner displacements and each slab's far face, which DFT holds as they are. r²SCAN+rVV10 in our DFT code (PAW, 480 eV, dipole correction) relaxed up to 6 Å on each side of the interface, and the same atoms of each slab alone, for up to three pairs of endings. The values are those of the pair with the highest work of separation less the cost of its two cuts, which is the potential's less what the bare slabs gain in DFT. Band edges are those of the unstrained bulk crystals in HSE06, plus any spin–orbit shift from r²SCAN in VASP, lined up by the atoms' potentials in each slab's middle, and followed to the interface along any field there.", "check_against_measurements": {"summary": "The barriers were compared with published measurements on 249 pairs, whatever face was measured and with a pair's two barriers related by its measured gap, and were 0.45 eV off for electrons and 0.53 for holes (root mean square), with the largest misses on wide gaps. Their differences between two substrates under one metal beat predicting none, though for electrons only narrowly without the gaps of over 5 eV, but those between two metals on one substrate didn't: they were 0.44 eV off against 0.38, though 70% of those measured at 0.2 eV or more had the right sign. The works were compared with those of 62 pairs, mostly from liquid drops on ceramics or glass and then raised by 28% (the median by which the solid metals' calculated surface energies exceed their liquids' measured surface tensions), and were 0.76 J/m² too high on average, most of all on nitrides, SiC and diamond, and their differences were worse than predicting none (1.04 against 0.54 J/m²). The dipole is unchecked. Where two metals' barriers were calculated to differ by 0.65 eV or more, the measured difference was typically a third of that, so a ranking of metals is the calculation's, and may not hold in real contacts. The 25 electron barriers that were calculated at 0.6 eV or less, with 1.5 eV or more for holes, were 0.5 eV too low on average. About a fifth of the library was added after this comparison: most of its magnets, ordered alloys and semimetals, every crystal of over 24 atoms, and those with Pr, Nd or a noble gas. Eleven electron barriers with those metals, seven of them Cr's, were then 0.77 eV off, or 0.43 without Cr on BN, which was 2.2 eV too low. Three more were stopped unfinished.", "properties": {"electron barrier": {"bar": "missed, with an error in a change of substrate of 0.63 eV, against a bar of 0.40 and 1.31 for predicting no change", "least_change_taken_as_resolved": "0.65 eV"}, "hole barrier": {"bar": "missed, with an error in a change of substrate of 0.80 eV, against a bar of 0.40 and 1.71 for predicting no change", "least_change_taken_as_resolved": "0.8 eV"}}, "failed": {"a barrier's change between two metals on one substrate": "an error of 0.44 eV, against a bar of 0.40 and 0.38 for predicting no change", "work of separation": "an error in a change of 1.04 J/m², against a bar of 0.45 and 0.54 for predicting no change"}}, "known_limit": "Against measurements of liquid metals on crystals with a gap, this method's works of separation did worse than predicting no change. They are those of ideal, clean faces, and can be many times the measured ones, above all on diamond, SiC and nitrides.", "warnings": ["Nothing tests how far the two crystals would react in time, or whether this interface could be grown. Other faces, endings or oxygen contents can give very different values."], "substrate": {"formula": "SnS2", "space_group": "P-3m1", "lattice_lengths_A": [3.664, 3.664, 5.928], "face": "(0001)", "cells_in_the_ending": 1, "outer_planes_before_relaxing": "S, Sn at 1.5 Å, S at 2.9 Å", "on_the_relaxed_bare_face": "each element's outermost atom lies at a depth of 0.0 Å for S and 1.5 Å for Sn", "hse06_gap_eV": 2.28, "r2scan_rvv10_gap_without_spin_orbit_coupling_eV": 1.69, "spin_orbit_coupling_included": true, "bare_ionisation_energy_eV": 7.31, "bare_electron_affinity_eV": 5.03}, "film": {"formula": "NbTe2", "space_group": "C2/m", "lattice_lengths_A": [14.805, 3.678, 9.427], "face": "(20-1)", "cells_in_the_ending": 1, "outer_planes_before_relaxing": "Te₂, Te at 0.6 Å, Nb₃ at 2.0 Å", "on_the_relaxed_bare_face": "each element's outermost atom lies at a depth of 0.0 Å for Te and 2.0 Å for Nb", "note": "The lattice lengths are the unstrained crystal's, and the bare levels the strained film's.", "bare_work_function_eV": 5.09}, "fit": "1 cell of NbTe₂(20-1) on 3 of SnS₂(0001), with [010] along [11-20], in 34.9 Å² and 54 atoms; the film is strained by −0.4% and −2.2% in the plane and +1.1% along its normal", "values": {"electron_barrier_eV": 0.28, "hole_barrier_eV": 2.01, "work_of_separation_J_per_m2": 0.29, "shortest_distance_across_A": 3.71, "interface_dipole_eV": -0.22}, "standard_errors": {}, "definitions": {"electron_barrier_eV": "The substrate's conduction edge less the Fermi level.", "hole_barrier_eV": "The Fermi level less the substrate's valence edge.", "work_of_separation_J_per_m2": "The energy to part the interface into two relaxed slabs, with the film still strained.", "shortest_distance_across_A": "The shortest distance between an atom of the substrate and one of the film.", "interface_dipole_eV": "How far joining raises the film's levels against the substrate's, from where a common vacuum level puts them."}, "search": ["the learned potential PET-MAD, with D3's dispersion, relaxed 32 placings, and has a work of separation of 0.40 J/m² for this one", "SnS₂ ends, before relaxing and in one cell of its face, in S, Sn at 1.5 Å, S at 2.9 Å", "NbTe₂ ends, before relaxing and in one cell of its face, in Te₂, Te at 0.6 Å, Nb₃ at 2.0 Å"], "other_endings": [], "bonding": "shortest distance across 3.71 Å (Te–S, the film's atom first); contacts within 1.17 times their covalent radii and 0.7 Å of both atoms' shortest: none", "structure": {"cell_A": [[3.664, 0.0, 0.0], [-1.832, 9.519, 0.0], [0.0, 0.0, 48.0]], "symbols": "S Sn S S Sn S S Sn S S Sn S S Sn S S Sn S S Sn S S Sn S S Sn S S Sn S S Sn S S Sn S Te Te Te Nb Nb Nb Te Te Te Te Te Te Nb Nb Nb Te Te Te", "substrate_atoms": 36, "positions_from_the_learned_potential_A": [[1.83, 1.06, 6.78], [0.0, 0.0, 8.24], [-0.0, 2.12, 9.71], [1.83, 1.06, 12.7], [0.0, 0.0, 14.17], [0.0, 2.12, 15.63], [1.83, 1.06, 18.63], [0.0, 0.0, 20.1], [0.0, 2.12, 21.56], [1.82, 1.06, 24.54], [1.82, 9.52, 25.98], [-0.01, 2.1, 27.49], [0.0, 4.23, 6.78], [1.83, 3.18, 8.24], [1.83, 5.29, 9.71], [0.0, 4.23, 12.7], [1.83, 3.17, 14.17], [1.83, 5.29, 15.63], [0.0, 4.23, 18.63], [1.83, 3.17, 20.1], [1.83, 5.29, 21.56], [-0.01, 4.22, 24.56], [1.82, 3.17, 26.02], [1.82, 5.28, 27.48], [1.83, 7.41, 6.78], [0.0, 6.35, 8.24], [-0.0, 8.46, 9.71], [1.83, 7.4, 12.7], [0.0, 6.35, 14.17], [0.0, 8.46, 15.63], [1.83, 7.4, 18.63], [0.0, 6.35, 20.1], [0.0, 8.46, 21.56], [1.82, 7.39, 24.54], [-0.01, 6.34, 25.99], [-0.02, 8.46, 27.45], [-0.02, 8.39, 41.22], [-0.03, 1.91, 41.18], [1.81, 5.18, 40.72], [1.81, 7.75, 39.29], [1.8, 0.94, 39.23], [-0.02, 3.65, 39.16], [-0.02, 6.21, 37.78], [1.81, 9.52, 37.29], [1.81, 3.0, 37.24], [1.81, 5.27, 34.45], [-0.03, 8.29, 34.42], [-0.03, 2.07, 33.96], [-0.03, 4.61, 32.53], [1.8, 7.35, 32.48], [1.81, 0.56, 32.44], [1.8, 3.1, 30.97], [-0.03, 6.39, 30.54], [1.81, 9.43, 30.51]], "relaxed_positions_A": [[1.83, 1.06, 6.78], [0.0, 0.0, 8.24], [-0.0, 2.12, 9.71], [1.83, 1.06, 12.7], [0.0, 0.0, 14.17], [0.0, 2.12, 15.63], [1.83, 1.06, 18.63], [0.0, 0.0, 20.1], [0.0, 2.12, 21.56], [1.82, 1.07, 24.53], [1.82, 9.53, 25.98], [-0.01, 2.12, 27.47], [0.0, 4.23, 6.78], [1.83, 3.18, 8.24], [1.83, 5.29, 9.71], [0.0, 4.23, 12.7], [1.83, 3.17, 14.17], [1.83, 5.29, 15.63], [0.0, 4.23, 18.63], [1.83, 3.17, 20.1], [1.83, 5.29, 21.56], [-0.01, 4.23, 24.54], [1.82, 3.18, 26.01], [1.82, 5.3, 27.47], [1.83, 7.41, 6.78], [0.0, 6.35, 8.24], [-0.0, 8.46, 9.71], [1.83, 7.4, 12.7], [0.0, 6.35, 14.17], [0.0, 8.46, 15.63], [1.83, 7.4, 18.63], [0.0, 6.35, 20.1], [0.0, 8.46, 21.56], [1.82, 7.4, 24.53], [-0.01, 6.35, 25.99], [-0.01, 8.47, 27.44], [-0.03, 8.28, 41.26], [-0.04, 1.8, 41.22], [1.79, 5.07, 40.75], [1.8, 7.64, 39.33], [1.79, 0.83, 39.27], [-0.04, 3.54, 39.2], [-0.04, 6.1, 37.81], [1.79, 9.4, 37.33], [1.79, 2.89, 37.28], [1.82, 5.3, 34.53], [-0.02, 8.31, 34.47], [-0.02, 2.08, 33.99], [-0.02, 4.62, 32.61], [1.81, 7.36, 32.55], [1.81, 0.55, 32.47], [1.81, 3.09, 31.05], [-0.02, 6.36, 30.59], [1.81, 9.4, 30.53]], "largest_force_eV_per_A": 0.014}, "run_times": ["structure search with the learned potential PET-MAD and D3 (54 atoms): 127 s on 16 vCPUs (AMD EPYC).", "r²SCAN+rVV10 potentials and edges of a bulk crystal in our DFT code (3 atoms): 4 s on 16 vCPUs (AMD EPYC).", "HSE06 band edges of a bulk crystal in our DFT code (3 atoms): 7 s on 16 vCPUs (Intel Xeon).", "r²SCAN+rVV10 relaxation of a slab in our DFT code, 3 runs (18 to 54 atoms): 40 to 80 s each on 16 vCPUs (AMD EPYC, Intel Xeon).", "r²SCAN+rVV10 single point of a slab in our DFT code, 3 runs (18 to 54 atoms): 30 to 102 s each on 16 vCPUs (AMD EPYC, Intel Xeon)."]}